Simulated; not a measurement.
{"fragment": "H", "formula": "H", "covered_by": "O*, about 7.8 a nm²", "face": "NiSi₂(111)", "about": "Part of a network of reactions for the thermal atomic layer deposition of NiSi2 on itself. The slab was cut from the crystal at rev-vdW-DF2's lattice (a = 5.437 Å), and is 10.9 Å thick, with its lowest 50% of atoms held and Si outermost. In rev-vdW-DF2 it had the lowest surface energy of 18 endings of 9 low-index faces that aren't polar, each in its smallest cell, at chemical potentials midway between those of the film's equilibria with its two neighbouring solids. In rev-vdW-DF2's tests of this slab with Cl, CO and an adatom, a finer k-mesh than the energies' moved an energy of adsorption by up to 0.02 eV (2.5%), a wider cell (where the site was the same) by 0.009 eV (1.1%), and more held layers by 0.01 eV (1.2%), where the percentages are of those energies' mean size.", "method": "Plane-wave PAW DFT. rev-vdW-DF2 made the structures and vibrations, from starts that learned potentials proposed, and r²SCAN+rVV10, optB88-vdW and RPBE are single points on those structures. optB88-vdW is close kin to rev-vdW-DF2, so their agreement shows little. RPBE has no dispersion, so it binds large fragments too weakly, to the slab and to each other. A star marks what is adsorbed. Energies are electronic, with no zero-point energy unless they say so. PET-MAD ran with D3 dispersion.", "no_result": "In DFT no start left it on the surface with the layer and the slab whole, and with no bond to a spectator that would count here as another species. That doesn't show that it can't bind.", "run_times": ["a search for a fragment's layers with the learned potential PET-MAD (126 atoms): 10,019 s on 16 vCPUs (AMD EPYC).", "anneals by molecular dynamics, and relaxations with a learned potential, and not DFT (117 atoms): 36 s on one shared H100.", "relaxations with a learned potential, and not DFT, 2 runs (117 to 118 atoms): 1 s each on one shared H100.", "rev-vdW-DF2 relaxation of a slab, 6 runs (117 to 118 atoms): 93 to 237 s each on 16 vCPUs (AMD EPYC, Intel Xeon).", "rev-vdW-DF2 single point on a slab, with a search for lower electronic states, 3 runs (117 atoms): 33 to 437 s each on 16 vCPUs (AMD EPYC).", "a search for a fragment's poses with the learned potential PET-MAD (109 atoms): 85 s on 16 vCPUs (AMD EPYC).", "a search for a fragment's poses among spectators with the learned potential PET-MAD (118 atoms): 1,214 s on 16 vCPUs (AMD EPYC).", "r²SCAN+rVV10 single point on a slab, with a search for lower electronic states (117 atoms): 192 s on 16 vCPUs (AMD EPYC).", "optB88-vdW single point on a slab, with a search for lower electronic states (117 atoms): 60 s on 16 vCPUs (AMD EPYC).", "RPBE single point on a slab, with a search for lower electronic states (117 atoms): 100 s on 16 vCPUs (Intel Xeon)."]}